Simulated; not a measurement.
{"series": "Adsorption of C2H6 on bare oxides", "what_changes": "the oxide", "about": "These values are gathered from the members' own records, and the series may have further members that aren't given here. A pair of members is compared in the methods that have both. The methods disagree on it if two put it in opposite orders, each by more than any stated margin, and it's otherwise too close to tell if one is within that margin. Signs are counted likewise. A percentage is null where the mean size is within the margin. Agreement between methods doesn't show that they're right.", "quantities": [{"quantity": "adsorption energy, in eV", "methods_and_checks": ["Plane-wave PAW DFT, with one adsorbate in a periodic slab's cell. A learned potential proposed the poses, r²SCAN+rVV10 relaxed the best, and the other functionals took its lowest structure, which they relaxed again on metals and left as it was elsewhere, so another form may be lower in them. Each value is for the lowest structure found in which the adsorbate stays whole, counted from the clean slab and the free adsorbate, and is negative for binding. A member that reacted in every start, or in effect in its lowest structure, is missing. Reactions weren't searched for and no barrier was calculated, so a member with no remark on a lower product may be only metastable too. Members can also differ in their cell, as each one's coverage shows, and unlike surfaces in their slab's thickness and in how fully they're ended."], "members": [{"member": "bare MgO(100)", "note": "0.7 per nm²; no bond to the surface", "r²SCAN+rVV10": -0.25, "rev-vdW-DF2": -0.19, "RPBE-D3": -0.33, "HSE06-D3": -0.35, "ωB97M-V": -0.26}, {"member": "bare α-Al₂O₃(0001)", "note": "0.7 per nm²; C partly bonded to the surface's Al at 2.44 Å", "r²SCAN+rVV10": -0.52, "rev-vdW-DF2": -0.42, "RPBE-D3": -0.44, "HSE06-D3": -0.57, "ωB97M-V": -0.51}, {"member": "bare α-quartz SiO₂(0001), closed by siloxane bridges", "note": "0.7 per nm²; no bond to the surface; its class is unchecked against measurements", "r²SCAN+rVV10": -0.18, "rev-vdW-DF2": -0.17, "RPBE-D3": -0.22, "HSE06-D3": -0.23, "ωB97M-V": -0.21}, {"member": "bare anatase TiO₂(101)", "note": "0.9 per nm²; H partly bonded to the surface's Ti at 2.51 Å", "r²SCAN+rVV10": -0.35, "rev-vdW-DF2": -0.26, "RPBE-D3": -0.35, "HSE06-D3": -0.38, "ωB97M-V": -0.36}, {"member": "bare Cu₂O(111)", "note": "0.8 per nm²; C bonded to the surface's Cu at 2.29 Å; counted from another form of the clean slab, 0.11 eV below its first in r²SCAN+rVV10", "r²SCAN+rVV10": -0.49, "rev-vdW-DF2": -0.34, "RPBE-D3": -0.49, "HSE06-D3": -0.57, "ωB97M-V": -0.57}, {"member": "bare wurtzite ZnO(10-10)", "note": "0.7 per nm²; H partly bonded to the surface's Zn at 2.18 Å", "r²SCAN+rVV10": -0.47, "rev-vdW-DF2": -0.33, "RPBE-D3": -0.45, "HSE06-D3": -0.44, "ωB97M-V": -0.45}, {"member": "bare β-Ga₂O₃(010)", "note": "0.7 per nm²; no bond to the surface; counted from a metastable form of the clean slab", "r²SCAN+rVV10": -0.63, "rev-vdW-DF2": -0.42, "RPBE-D3": -0.34, "HSE06-D3": -0.57, "ωB97M-V": -0.61}, {"member": "bare bixbyite Y₂O₃(111)", "note": "0.5 per nm²; H partly bonded to the surface's Y at 2.64 Å", "r²SCAN+rVV10": -0.5, "rev-vdW-DF2": -0.39, "RPBE-D3": -0.42, "HSE06-D3": -0.54, "ωB97M-V": -0.51}, {"member": "bare monoclinic ZrO₂(-111)", "note": "0.8 per nm²; H partly bonded to the surface's Zr at 2.66 Å", "r²SCAN+rVV10": -0.41, "rev-vdW-DF2": -0.32, "RPBE-D3": -0.35, "HSE06-D3": -0.45, "ωB97M-V": -0.44}, {"member": "bare bixbyite In₂O₃(111)", "note": "0.6 per nm²; no bond to the surface", "r²SCAN+rVV10": -0.44, "rev-vdW-DF2": -0.3, "RPBE-D3": -0.3, "HSE06-D3": -0.43, "ωB97M-V": -0.44}, {"member": "bare rutile SnO₂(110)", "note": "0.8 per nm²; H partly bonded to the surface's Sn at 2.37 Å", "r²SCAN+rVV10": -0.57, "rev-vdW-DF2": -0.42, "RPBE-D3": -0.35, "HSE06-D3": -0.56, "ωB97M-V": -0.61}, {"member": "bare hexagonal La₂O₃(0001)", "note": "0.8 per nm²; C partly bonded to the surface's La at 3.34 Å", "r²SCAN+rVV10": -0.29, "rev-vdW-DF2": -0.22, "RPBE-D3": -0.25, "HSE06-D3": -0.36, "ωB97M-V": -0.3}, {"member": "bare monoclinic HfO₂(-111)", "note": "0.8 per nm²; H partly bonded to the surface's Hf at 2.58 Å", "r²SCAN+rVV10": -0.43, "rev-vdW-DF2": -0.32, "RPBE-D3": -0.33, "HSE06-D3": -0.45, "ωB97M-V": -0.45}], "agreement": {"margin": 0.05, "all methods": {"on_each_member's_sign": {"agree": 13, "disagree": 0}, "on_each_pair's_order": {"agree": 32, "disagree": 9, "too_close_to_tell": 37}}, "rev-vdW-DF2 against r²SCAN+rVV10": {"on_each_member's_sign": {"agree": 13, "disagree": 0}, "on_each_pair's_order": {"agree": 53, "disagree": 0, "too_close_to_tell": 25}, "mean_difference": 0.11, "mean_absolute_difference_as_percent_of_the_mean_size": 25.9, "mean_absolute_difference_in_changes_between_members_as_percent_of_their_mean_size": 38.0}, "RPBE-D3 against r²SCAN+rVV10": {"on_each_member's_sign": {"agree": 13, "disagree": 0}, "on_each_pair's_order": {"agree": 37, "disagree": 7, "too_close_to_tell": 34}, "mean_difference": 0.07, "mean_absolute_difference_as_percent_of_the_mean_size": 20.8, "mean_absolute_difference_in_changes_between_members_as_percent_of_their_mean_size": 77.3}, "HSE06-D3 against r²SCAN+rVV10": {"on_each_member's_sign": {"agree": 13, "disagree": 0}, "on_each_pair's_order": {"agree": 54, "disagree": 0, "too_close_to_tell": 24}, "mean_difference": -0.0285, "mean_absolute_difference_as_percent_of_the_mean_size": 10.7, "mean_absolute_difference_in_changes_between_members_as_percent_of_their_mean_size": 35.4}, "ωB97M-V against r²SCAN+rVV10": {"on_each_member's_sign": {"agree": 13, "disagree": 0}, "on_each_pair's_order": {"agree": 59, "disagree": 0, "too_close_to_tell": 19}, "mean_difference": -0.0146, "mean_absolute_difference_as_percent_of_the_mean_size": 5.2, "mean_absolute_difference_in_changes_between_members_as_percent_of_their_mean_size": 19.9}}}]}